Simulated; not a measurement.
{"material": "C2/m NbSb₂(10-1) on P-3m1 HfSe₂(0001)", "family": "metals on semiconductors and insulators", "design": {"substrate": "HfSe2", "film": "NbSb2", "fit": 1}, "method": "One abrupt interface between two stoichiometric slabs in vacuum, at 0 K, with the film strained to the substrate. Indices are on the axes of each space group's standard setting. Each crystal was relaxed beforehand in r²SCAN+rVV10 in VASP. The learned potential PET-MAD ranked its faces and endings, and with D3 chose the arrangement, and but for magnetic metals and some other magnets set the film's thinning and inner displacements and each slab's far face, which DFT holds as they are. r²SCAN+rVV10 in our DFT code (PAW, 480 eV, dipole correction) relaxed up to 6 Å on each side of the interface, and the same atoms of each slab alone, for up to three pairs of endings. The values are those of the pair with the highest work of separation less the cost of its two cuts, which is the potential's less what the bare slabs gain in DFT. Band edges are those of the unstrained bulk crystals in HSE06, plus any spin–orbit shift from r²SCAN in VASP, lined up by the atoms' potentials in each slab's middle, and followed to the interface along any field there.", "check_against_measurements": {"summary": "The barriers were compared with published measurements on 249 pairs, whatever face was measured and with a pair's two barriers related by its measured gap, and were 0.45 eV off for electrons and 0.53 for holes (root mean square), with the largest misses on wide gaps. Their differences between two substrates under one metal beat predicting none, though for electrons only narrowly without the gaps of over 5 eV, but those between two metals on one substrate didn't: they were 0.44 eV off against 0.38, though 70% of those measured at 0.2 eV or more had the right sign. The works were compared with those of 62 pairs, mostly from liquid drops on ceramics or glass and then raised by 28% (the median by which the solid metals' calculated surface energies exceed their liquids' measured surface tensions), and were 0.76 J/m² too high on average, most of all on nitrides, SiC and diamond, and their differences were worse than predicting none (1.04 against 0.54 J/m²). The dipole is unchecked. Where two metals' barriers were calculated to differ by 0.65 eV or more, the measured difference was typically a third of that, so a ranking of metals is the calculation's, and may not hold in real contacts. The 25 electron barriers that were calculated at 0.6 eV or less, with 1.5 eV or more for holes, were 0.5 eV too low on average. About a fifth of the library was added after this comparison: most of its magnets, ordered alloys and semimetals, every crystal of over 24 atoms, and those with Pr, Nd or a noble gas. Eleven electron barriers with those metals, seven of them Cr's, were then 0.77 eV off, or 0.43 without Cr on BN, which was 2.2 eV too low. Three more were stopped unfinished.", "properties": {"electron barrier": {"bar": "missed, with an error in a change of substrate of 0.63 eV, against a bar of 0.40 and 1.31 for predicting no change", "least_change_taken_as_resolved": "0.65 eV"}, "hole barrier": {"bar": "missed, with an error in a change of substrate of 0.80 eV, against a bar of 0.40 and 1.71 for predicting no change", "least_change_taken_as_resolved": "0.8 eV"}}, "failed": {"a barrier's change between two metals on one substrate": "an error of 0.44 eV, against a bar of 0.40 and 0.38 for predicting no change", "work of separation": "an error in a change of 1.04 J/m², against a bar of 0.45 and 0.54 for predicting no change"}}, "known_limit": "Against measurements of liquid metals on crystals with a gap, this method's works of separation did worse than predicting no change. They are those of ideal, clean faces, and can be many times the measured ones, above all on diamond, SiC and nitrides.", "warnings": ["Nothing tests whether the two crystals would react, or whether this interface could be grown. Other faces, endings or oxygen contents can give very different values."], "caution": "Some of these results are doubtful; see the notes after them.", "substrate": {"formula": "HfSe2", "space_group": "P-3m1", "lattice_lengths_A": [3.755, 3.755, 6.19], "face": "(0001)", "cells_in_the_ending": 1, "outer_planes_before_relaxing": "Se, Hf at 1.6 Å", "hse06_gap_eV": 1.0, "r2scan_rvv10_gap_without_spin_orbit_coupling_eV": 0.78, "spin_orbit_coupling_included": true, "bare_ionisation_energy_eV": 5.86, "bare_electron_affinity_eV": 4.87}, "film": {"formula": "NbSb2", "space_group": "C2/m", "lattice_lengths_A": [10.262, 3.658, 8.371], "face": "(10-1)", "cells_in_the_ending": 1, "outer_planes_before_relaxing": "Sb, Sb at 0.7 Å, Nb at 1.3 Å, Nb at 1.9 Å", "note": "The lattice lengths are the unstrained crystal's, and the bare levels the strained film's.", "bare_work_function_eV": 4.84}, "fit": "2 cells of NbSb₂(10-1) on 6 of HfSe₂(0001), with [010] along [11-20], in 73.3 Å² and 108 atoms; the film is strained by +3.2% and +2.6% in the plane and −1.3% along its normal", "values": {"electron_barrier_eV": 0.25, "hole_barrier_eV": 0.75, "work_of_separation_J_per_m2": 0.28, "shortest_distance_across_A": 3.39, "interface_dipole_eV": -0.28}, "standard_errors": {"electron_barrier_eV": 0.2, "hole_barrier_eV": 0.2, "interface_dipole_eV": 0.2}, "definitions": {"electron_barrier_eV": "The substrate's conduction edge less the Fermi level.", "hole_barrier_eV": "The Fermi level less the substrate's valence edge.", "work_of_separation_J_per_m2": "The energy to part the interface into two relaxed slabs, with the film still strained.", "shortest_distance_across_A": "The shortest distance between an atom of the substrate and one of the film.", "interface_dipole_eV": "How far joining raises the film's levels against the substrate's, from where a common vacuum level puts them.", "standard_errors": "Rough allowances for tied endings, a field in a slab, charge in r²SCAN's bands or a semimetal's gap on the k-mesh. They aren't statistical, and leave out the method's own error."}, "search": ["the learned potential PET-MAD, with D3's dispersion, relaxed 32 placings, and has a work of separation of 0.39 J/m² for this one", "HfSe₂ ends, before relaxing and in one cell of its face, in Se, Hf at 1.6 Å", "NbSb₂ ends, before relaxing and in one cell of its face, in Sb, Sb at 0.7 Å, Nb at 1.3 Å, Nb at 1.9 Å"], "other_endings": [], "bonding": "shortest distance across 3.39 Å (Sb–Se, the film's atom first); contacts within 1.17 times their covalent radii and 0.7 Å of both atoms' shortest: none", "structure": {"cell_A": [[3.755, 0.0, 0.0], [0.0, 19.51, 0.0], [0.0, 0.0, 50.4]], "symbols": "Se Hf Se Se Hf Se Se Hf Se Se Hf Se Se Hf Se Se Hf Se Se Hf Se Se Hf Se Se Hf Se Se Hf Se Se Hf Se Se Hf Se Se Hf Se Se Hf Se Se Hf Se Se Hf Se Se Hf Se Se Hf Se Se Hf Se Se Hf Se Se Hf Se Se Hf Se Se Hf Se Se Hf Se Sb Sb Nb Nb Sb Sb Sb Sb Nb Nb Sb Sb Sb Sb Nb Nb Sb Sb Sb Sb Nb Nb Sb Sb Sb Sb Nb Nb Sb Sb Sb Sb Nb Nb Sb Sb", "substrate_atoms": 72, "positions_from_the_learned_potential_A": [[1.87, 1.08, 7.64], [3.75, 19.5, 9.2], [3.75, 2.17, 10.75], [1.88, 1.08, 13.86], [0.0, 0.0, 15.41], [3.75, 2.17, 16.97], [1.88, 1.08, 20.05], [0.0, 0.0, 21.6], [3.75, 2.17, 23.16], [1.86, 1.05, 26.26], [3.74, 19.46, 27.81], [3.74, 2.16, 29.33], [3.75, 4.33, 7.64], [1.87, 3.25, 9.2], [1.88, 5.42, 10.75], [-0.0, 4.34, 13.86], [1.88, 3.25, 15.41], [1.88, 5.42, 16.97], [-0.0, 4.34, 20.05], [1.88, 3.25, 21.6], [1.88, 5.42, 23.16], [3.75, 4.33, 26.23], [1.87, 3.24, 27.75], [1.9, 5.4, 29.37], [1.87, 7.59, 7.64], [3.75, 6.5, 9.2], [3.75, 8.67, 10.75], [1.88, 7.59, 13.86], [-0.0, 6.5, 15.41], [3.75, 8.67, 16.97], [1.88, 7.59, 20.05], [-0.0, 6.5, 21.6], [3.75, 8.67, 23.16], [1.89, 7.56, 26.26], [0.02, 6.48, 27.8], [0.01, 8.64, 29.38], [3.75, 10.84, 7.64], [1.87, 9.75, 9.2], [1.88, 11.93, 10.75], [3.75, 10.84, 13.86], [1.88, 9.76, 15.41], [1.88, 11.92, 16.97], [3.75, 10.84, 20.05], [1.88, 9.76, 21.6], [1.88, 11.92, 23.16], [0.01, 10.8, 26.26], [1.88, 9.71, 27.81], [1.88, 11.91, 29.33], [1.87, 14.09, 7.64], [3.75, 13.0, 9.2], [3.75, 15.18, 10.75], [1.88, 14.09, 13.86], [-0.0, 13.01, 15.41], [-0.0, 15.17, 16.97], [1.88, 14.09, 20.05], [-0.0, 13.01, 21.6], [-0.0, 15.17, 23.16], [1.87, 14.09, 26.23], [3.75, 13.0, 27.75], [3.72, 15.15, 29.37], [3.75, 17.34, 7.64], [1.87, 16.25, 9.2], [1.88, 18.43, 10.75], [3.75, 17.34, 13.86], [1.88, 16.26, 15.41], [1.88, 18.43, 16.97], [3.75, 17.34, 20.05], [1.88, 16.26, 21.6], [1.88, 18.43, 23.16], [3.73, 17.32, 26.26], [1.85, 16.24, 27.81], [1.86, 18.4, 29.39], [0.94, 10.59, 42.76], [0.94, 6.82, 42.23], [2.81, 8.75, 41.38], [2.81, 11.85, 40.88], [0.94, 4.36, 40.61], [0.94, 10.08, 39.59], [2.81, 7.21, 38.99], [2.81, 13.01, 38.29], [0.94, 5.36, 37.74], [0.94, 8.53, 37.07], [2.82, 10.67, 36.56], [2.82, 6.67, 35.83], [0.93, 3.87, 35.26], [0.95, 9.56, 34.24], [2.83, 11.82, 33.98], [2.82, 5.2, 33.4], [0.94, 7.12, 32.56], [0.95, 13.05, 32.21], [0.94, 0.84, 42.76], [0.94, 16.58, 42.23], [2.81, 18.5, 41.38], [2.81, 2.1, 40.88], [0.94, 14.11, 40.61], [0.94, 0.33, 39.59], [2.81, 16.96, 38.99], [2.81, 3.25, 38.29], [0.94, 15.12, 37.74], [0.93, 18.28, 37.07], [2.81, 0.92, 36.56], [2.81, 16.43, 35.83], [0.94, 13.63, 35.26], [0.93, 19.32, 34.24], [2.8, 2.07, 33.98], [2.8, 14.95, 33.4], [0.94, 16.87, 32.56], [0.92, 3.29, 32.21]], "relaxed_positions_A": [[1.87, 1.08, 7.64], [3.75, 19.5, 9.2], [3.75, 2.17, 10.75], [1.88, 1.08, 13.86], [0.0, 0.0, 15.41], [3.75, 2.17, 16.97], [1.88, 1.08, 20.05], [0.0, 0.0, 21.6], [3.75, 2.17, 23.16], [1.87, 1.03, 26.19], [3.75, 19.47, 27.75], [3.74, 2.14, 29.27], [3.75, 4.33, 7.64], [1.87, 3.25, 9.2], [1.88, 5.42, 10.75], [0.0, 4.34, 13.86], [1.88, 3.25, 15.41], [1.88, 5.42, 16.97], [0.0, 4.34, 20.05], [1.88, 3.25, 21.6], [1.88, 5.42, 23.16], [3.75, 4.32, 26.17], [1.88, 3.22, 27.7], [1.89, 5.37, 29.31], [1.87, 7.59, 7.64], [3.75, 6.5, 9.2], [3.75, 8.67, 10.75], [1.88, 7.59, 13.86], [0.0, 6.5, 15.41], [3.75, 8.67, 16.97], [1.88, 7.59, 20.05], [0.0, 6.5, 21.6], [3.75, 8.67, 23.16], [1.89, 7.55, 26.2], [0.01, 6.47, 27.76], [0.0, 8.64, 29.33], [3.75, 10.84, 7.64], [1.87, 9.75, 9.2], [1.88, 11.93, 10.75], [3.75, 10.84, 13.86], [1.88, 9.76, 15.41], [1.88, 11.92, 16.97], [3.75, 10.84, 20.05], [1.88, 9.76, 21.6], [1.88, 11.92, 23.16], [0.01, 10.78, 26.19], [1.88, 9.71, 27.75], [1.88, 11.9, 29.27], [1.87, 14.09, 7.64], [3.75, 13.0, 9.2], [3.75, 15.18, 10.75], [1.88, 14.09, 13.86], [0.0, 13.01, 15.41], [0.0, 15.17, 16.97], [1.88, 14.09, 20.05], [0.0, 13.01, 21.6], [0.0, 15.17, 23.16], [1.87, 14.07, 26.18], [3.75, 12.97, 27.7], [3.74, 15.13, 29.31], [3.75, 17.34, 7.64], [1.87, 16.25, 9.2], [1.88, 18.43, 10.75], [3.75, 17.34, 13.86], [1.88, 16.26, 15.41], [1.88, 18.43, 16.97], [3.75, 17.34, 20.05], [1.88, 16.26, 21.6], [1.88, 18.43, 23.16], [3.74, 17.3, 26.2], [1.86, 16.23, 27.76], [1.87, 18.39, 29.33], [0.94, 10.67, 42.94], [0.94, 6.9, 42.41], [2.82, 8.83, 41.56], [2.81, 11.93, 41.06], [0.94, 4.44, 40.79], [0.94, 10.16, 39.77], [2.81, 7.28, 39.17], [2.82, 13.09, 38.47], [0.94, 5.44, 37.92], [0.94, 8.61, 37.23], [2.82, 10.75, 36.72], [2.82, 6.68, 36.01], [0.94, 3.93, 35.39], [0.94, 9.57, 34.41], [2.82, 11.82, 34.09], [2.83, 5.2, 33.52], [0.95, 7.16, 32.77], [0.93, 13.06, 32.31], [0.94, 0.91, 42.94], [0.94, 16.65, 42.41], [2.82, 18.58, 41.56], [2.81, 2.17, 41.06], [0.94, 14.19, 40.79], [0.94, 0.41, 39.77], [2.81, 17.04, 39.17], [2.82, 3.33, 38.47], [0.94, 15.2, 37.92], [0.94, 18.36, 37.23], [2.81, 0.99, 36.72], [2.81, 16.43, 36.0], [0.93, 13.68, 35.38], [0.93, 19.33, 34.41], [2.81, 2.07, 34.09], [2.8, 14.95, 33.52], [0.92, 16.91, 32.78], [0.94, 3.31, 32.31]], "largest_force_eV_per_A": 0.064}, "notes_on_the_results": {"warnings": ["The Fermi level has reached r²SCAN's own conduction band, whose carriers hold it back, so the barriers are less sure. The edges are read just behind the relaxed atoms.", "NbSb₂ has few states at its Fermi level, which its faces, strain or doping can therefore move, and it's calculated without spin–orbit coupling."]}, "run_times": ["structure search with the learned potential PET-MAD and D3 (108 atoms): 154 s on 16 vCPUs (AMD EPYC).", "r²SCAN+rVV10 potentials and edges of a bulk crystal in our DFT code (3 atoms): 3 s on 16 vCPUs (AMD EPYC).", "HSE06 band edges of a bulk crystal in our DFT code (3 atoms): 6 s on 16 vCPUs (AMD EPYC).", "r²SCAN+rVV10 relaxation of a slab in our DFT code, 3 runs (36 to 108 atoms): 78 to 1,165 s each on 16 vCPUs (Intel Xeon).", "r²SCAN+rVV10 single point of a slab in our DFT code, 2 runs (72 to 108 atoms): 164 to 768 s each on 60 vCPUs (AMD EPYC).", "r²SCAN+rVV10 single point of a slab in our DFT code (36 atoms): 64 s on 16 vCPUs (AMD EPYC)."]}